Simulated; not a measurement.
{"formula": "Sr2SnTe2S2", "space_group": "P2_1/m", "property": "lattice thermal conductivity", "of": {"temperature_K": 300}, "method": {"name": "harmonic phonons by finite displacements in r²SCAN+rVV10", "program": "Our DFT code for the forces and phonopy 4.13 for the interpolation, with our own scripts for the force constants and sums", "known_error": "In our tests of r²SCAN, 11 of 136 crystals with a measured structure had an imaginary mode, and in 7 crystals whose lowest mode was at 20i to 73i cm⁻¹, VASP's lay within 9 cm⁻¹ of it."}, "notes": ["The values leave out spin–orbit coupling.", "The remaining notes are on the crystal's structure and ground state.", "Without spin–orbit coupling, a narrow gap in r²SCAN+rVV10 of a compound of Sb, Te, Hg or Tl can be too wide as well as too narrow."], "caution": "Some of these results are doubtful; see the notes after them.", "structure": {"cell": {"a": 7.359, "b": 6.994, "c": 8.563, "beta": 106.45}, "sites": [["Sr", "2e", 0.2117, 0.25, 0.0574], ["Sr", "2e", 0.1758, 0.25, 0.5411], ["Sn", "2e", 0.7519, 0.25, 0.1825], ["Te", "2e", 0.5975, 0.25, 0.4313], ["Te", "2e", 0.5726, 0.25, 0.8619], ["S", "4f", 0.012, 0.4976, 0.7614]], "relaxed_in": "r²SCAN+rVV10", "starting_structure": "a guess, made by putting other elements into a known structure and scaling its cell"}, "values": {"conductivity_W_per_m_K": null}, "ground_state": {"method": "r²SCAN+rVV10", "program": "our DFT code", "energy_above_hull_meV_per_atom": 85, "magnetic_order": "none"}, "notes_on_the_results": {"notes": ["No conductivity was calculated, since the Boltzmann equation needs every phonon to be real.", "There are imaginary modes at 4 of the 8 wavevectors that were calculated. The lowest calculated mode is 20i cm⁻¹ at Γ. It has 58% of its kinetic energy on Te and 29% on Sr, and moves the atoms mostly along b. Te moves furthest. So the crystal would probably distort at 0 K, unless zero-point motion prevents it. Heat can make such a structure stable, which harmonic phonons can't show.", "The remaining notes are on the crystal's structure and ground state.", "The crystal's relaxation moved far from the starting structure."]}, "run_times": {"this_property": ["Our DFT code, r²SCAN+rVV10 single point, 110 runs: from 22 s (14 atoms, 192 k-points) to 4.0 min (28 atoms, 96 k-points) on 16 vCPUs, summing to 2.9 h.", "Our DFT code, r²SCAN DFPT permittivity and Born charges with their ground state (14 atoms, 60 k-points, 252-point k-mesh for the density and further k-points of its own for the field's response): 3.2 min on 16 vCPUs (AMD EPYC).", "phonopy, phonon spectrum and thermal properties from given force constants (14 atoms): 3 s on 4 vCPUs (AMD EPYC).", "phonopy, phonon density of states from given force constants (14 atoms): 2 s on 4 vCPUs (AMD EPYC).", "Together these used 47 vCPU-hours."]}}